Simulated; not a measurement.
{"formula": "Li2YAtO6", "space_group": "R-3", "property": "effective masses", "method": {"name": "r²SCAN without spin–orbit coupling or phonons, as the bare bands' conductivity masses, averaged over each edge's carriers at 300 K", "program": "The DFT code and BoltzTraP2 26.3.1"}, "notes": ["A carrier's mass is the harmonic mean over directions.", "The distance to the next band is the least at one k-point, among the states within 0.1 eV of the edge.", "Spin–orbit coupling on its heavy atoms can change the masses markedly.", "Coordinates of k are in the reciprocal axes of the conventional cell.", "The remaining notes are on the crystal's structure and ground state.", "Nearly all the compounds of At from which the hull is built are copies of like elements' compounds, so a missing competing phase is likelier than usual.", "Spin–orbit coupling, left out unless a result names it, is strong in At. In our r²SCAN tests it raised four astatides' formation energies by 0.2 eV per At atom, lowered KAtF₄'s by as much, and narrowed the astatides' gaps by up to 0.9 eV.", "The gap in r²SCAN is typically 20 to 30% too narrow, by our tests."], "caution": "Some of these results are doubtful; see the notes after them.", "structure": {"cell": {"a": 5.265, "c": 15.36}, "sites": [["Li", "6c", 0, 0, 0.2025], ["Y", "3a", 0, 0, 0], ["At", "3b", 0, 0, 0.5], ["O", "18f", 0.0121, 0.3634, 0.2392]], "relaxed_in": "r²SCAN", "starting_structure": "a guess, made by putting other elements into another crystal's structure, with its cell estimated from like compounds, by learned potentials and a fit to DFT's volumes"}, "values": {"electron_mass_mₑ": 1.2, "electron_masses_by_direction_mₑ": {"in the ab plane": 1.5, "along c": 0.93}, "electron_density_of_states_mass_mₑ": 2.7, "effective_density_of_conduction_states_at_300_K_per_cm3": 1.1e+20, "conduction_bottom_at": "zone-boundary point k = (0, 0.5, 1)", "distance_to_the_next_conduction_band_eV": 4.99, "hole_mass_mₑ": 4.5, "hole_masses_by_direction_mₑ": {"in the ab plane": 6.6, "along c": 2.7}, "hole_density_of_states_mass_mₑ": 10, "effective_density_of_valence_states_at_300_K_per_cm3": 8e+20, "valence_top_at": "zone-boundary point k = (0.5, 0, 0.5)", "distance_to_the_next_valence_band_eV": 0.0}, "ground_state": {"method": "r²SCAN", "program": "dft", "energy_above_hull_meV_per_atom": 62, "magnetic_order": "none"}, "notes_on_the_results": {"on_the_method": {"known_error": "We have no test on bands as narrow as its holes', whose masses depend strongly on the functional, and whose real carriers often hop as small polarons, while in our tests the electrons' masses of 12 semiconductors were 8% off HSE06's."}}, "run_times": {"this_property": ["r²SCAN single point with band energies (10 atoms, 81 k-points, bands at 78 k-points): 11 s on 4 vCPUs (Intel Xeon).", "r²SCAN single point with band energies, 4 runs (10 atoms, 81 k-points): from 8 s (bands at 292 k-points) to 11 s (bands at 267 k-points) on 16 vCPUs (Intel Xeon), summing to 36 s.", "BoltzTraP2, band interpolation and Boltzmann transport (10 atoms, 6 bands, 597 irreducible k-points): 15 s on 4 vCPUs (Intel Xeon).", "Together these used 11 vCPU-minutes."]}}